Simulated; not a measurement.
{"formula": "PdSiSb", "space_group": "P2_1/c", "property": "orbital make-up of the electronic states", "method": {"name": "r²SCAN, with Löwdin's projections of the states", "program": "our DFT code", "known_error": "In our tests on 61 crystals, our DFT code and VASP agreed within 0.05 eV on a centre and 1 point on a share nine times in ten, but another choice of orbitals often changes a share by 10 to 60% of itself, and typically moves a centre by 0.1 eV, or by 0.3 for an early metal's d and 0.7 for a metal's p."}, "notes": ["Our DFT code projects the states on free atoms' orbitals, made orthogonal by Löwdin's method, and our own script averages over energy, so counts and shares are approximate.", "A shell's centre is the mean energy of the middle 80% of its filled states, over all its element's atoms, and its marks are the means around their 10% and 90% points. Its count includes its share of the bonds, so a formally empty shell has one too.", "Energies are from the Fermi level, and states are counted down to −12 eV, or −17 for Si 3p, Sb 5s and Sb 5p. A shell may have gaps between its marks, so its centre is a mean and needn't be a level. Weight in a distant band can pull a mark far out, and the centre too.", "Densities of states are of both spins, and are converged to about 5%, except beside narrow peaks and in dips. Those at the Fermi level are averaged over about 0.1 eV, so beside a steep edge they take in its tail.", "The rest of the states lies in shells that aren't named, such as most elements' outer s, or in no orbital, as between the atoms. Most metals' empty p shells aren't projected on, so their neighbours' counts and shares take in part of that weight.", "These states are calculated without spin–orbit coupling, which would split Sb 5p."], "caution": "The crystal's structure or ground state is in some doubt; see the notes after the results.", "structure": {"cell": {"a": 6.594, "b": 6.392, "c": 6.468, "beta": 120.42}, "sites": [["Pd", "4e", 0.2138, 0.0137, -0.0046], ["Si", "4e", 0.1528, 0.1406, 0.3169], ["Sb", "4e", 0.3371, 0.6219, 0.1787]], "relaxed_in": "r²SCAN", "starting_structure": "a guess, made by putting other elements into a known structure and scaling its cell"}, "values": {"filled_shells": {"Pd 4d": {"electrons_per_atom": 9.2, "centre_eV": -4.42, "lower_mark_eV": -6.2, "upper_mark_eV": -2.8}, "Si 3p": {"electrons_per_atom": 2.6, "centre_eV": -3.58, "lower_mark_eV": -7.9, "upper_mark_eV": -0.9}, "Sb 5s": {"electrons_per_atom": 1.7, "centre_eV": -9.45, "lower_mark_eV": -11.5, "upper_mark_eV": -3.9}, "Sb 5p": {"electrons_per_atom": 3.2, "centre_eV": -3.31, "lower_mark_eV": -7.2, "upper_mark_eV": -0.8}}, "states_at_the_fermi_level_per_eV_per_atom": 0.07, "mean_states_per_eV_per_atom_in_ranges_from_the_fermi_level": {"−1.5 to 0 eV": 0.38, "−0.3 to 0 eV": 0.13, "0 to 0.3 eV": 0.11, "0 to 1.5 eV": 0.35}, "shares_at_the_fermi_level_percent": {"Sb 5p": 40, "Si 3p": 25, "Pd 4d": 15, "Sb 5s": 4, "the rest": 15}, "states_at_the_fermi_level_per_eV_per_atom_of_its_element": {"Pd 4d": 0.032, "Si 3p": 0.053, "Sb 5s": 0.009, "Sb 5p": 0.084}}, "ground_state": {"method": "r²SCAN", "program": "our DFT code", "energy_above_hull_meV_per_atom": 90, "magnetic_order": "none"}, "notes_on_the_results": {"notes": ["Within 1.5 eV of the Fermi level the density of states, per eV and atom and averaged over about 0.1 eV, is highest (0.56) at −1.20 eV. Within 1.5 eV of the Fermi level it is lowest (0.066) at −0.05 eV.", "The remaining notes are on the crystal's structure and ground state.", "Another structure of this formula, one built by analogy with a form of PtSiSb, in space group Pbca, lies 13 meV per atom below the crystal."]}, "run_times": {"this_property": ["Our DFT code, r²SCAN single point with density of states (12 atoms, 252 k-points, 1,584-point k-mesh for the density of states): 70 s on 16 vCPUs (Intel Xeon)."]}}